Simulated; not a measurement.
{"series": "Wet etching by HO₂⁻, keeping its O–O bond, with 3 further water molecules: Si(OSiH₃)₂R–OSiH₃", "what_changes": "the group R on the centre", "about": "These values are gathered from the members' own records, and the series may have further members that aren't given here. A pair of members is compared in the methods that have both. The methods disagree on it if two put it in opposite orders, each by more than any stated margin, and it's otherwise too close to tell if one is within that margin. Signs are counted likewise. A percentage is null where the mean size is within the margin. Agreement between methods doesn't show that they're right.", "quantities": [{"quantity": "the free-energy barrier at 25 °C, in kJ/mol, as the largest rise from the separate reactants, their complex or an intermediate", "methods_and_checks": ["Each cluster is a free molecule, whose name gives the bond that breaks after a dash, or as atoms 1 and 2 of its SMILES, and one step's rate isn't a film's etch rate. The functionals' values are def2-TZVPD single points by PySCF 2.15.1, in SMD water unless another continuum is named, on B3LYP-D4's structures, which a learned potential proposed, and with B3LYP-D4's vibrations. Any CCSD(T) is Psi4 1.11's DLPNO, with MP2's correction to the basis limit and ωB97M-V's solvation. The separate reactants are the cluster alone, and the etchant with its waters, each at 1 mol/L but for water, which is pure. Every method's barrier is along the path whose top is the lowest found by ωB97M-V, though it may start from a minimum beside that path, and every method's highest free energy is on that same path, which needn't be the lowest by the other methods. These calculations missed their check against measurements. ωB97M-V's barriers are 13 kJ/mol (17%) off on average for molecules in water, and order 49 of 53 clearly different pairs rightly, but its differences are about as far off as the measured ones are large. Against films' etch rates it's 27 kJ/mol (30%) off for Si, Ge and their compounds, and 44 (54%) too low for metals' oxides. It orders only 24 of 35 clear pairs of films rightly, and wrongly makes nitride faster than silica in dilute HF, and Ge slower than Si in H₂O₂."], "members": [{"member": "Si(OSiH₃)₂(OH)–OSiH₃", "note": "Associative.", "ωB97M-V": 65.7, "PBE0-D3(BJ)": 68.6, "r²SCAN-D4": 63.0, "LC-ωPBE-D3(BJ)": 71.0, "ωB97M-V in C-PCM": 61.0}, {"member": "Si(OSiH₃)₂F–OSiH₃", "note": "Associative. Its record lists a doubt.", "ωB97M-V": 67.6, "PBE0-D3(BJ)": 62.9, "r²SCAN-D4": 61.7, "LC-ωPBE-D3(BJ)": 67.8, "ωB97M-V in C-PCM": 65.2}, {"member": "Si(OSiH₃)₂(CH₃)–OSiH₃", "note": "Associative.", "ωB97M-V": 71.0, "PBE0-D3(BJ)": 73.8, "r²SCAN-D4": 66.1, "LC-ωPBE-D3(BJ)": 78.9, "ωB97M-V in C-PCM": 64.4}], "agreement": {"margin": 4.0, "all methods": {"on_each_member's_sign": {"agree": 3, "disagree": 0}, "on_each_pair's_order": {"agree": 0, "disagree": 1, "too_close_to_tell": 2}}, "PBE0-D3(BJ) against ωB97M-V": {"on_each_member's_sign": {"agree": 3, "disagree": 0}, "on_each_pair's_order": {"agree": 1, "disagree": 0, "too_close_to_tell": 2}, "mean_difference": 0.333, "mean_absolute_difference_as_percent_of_the_mean_size": 5.1, "mean_absolute_difference_in_changes_between_members_as_percent_of_their_mean_size": null}, "r²SCAN-D4 against ωB97M-V": {"on_each_member's_sign": {"agree": 3, "disagree": 0}, "on_each_pair's_order": {"agree": 0, "disagree": 0, "too_close_to_tell": 3}, "mean_difference": -4.5, "mean_absolute_difference_as_percent_of_the_mean_size": 6.6, "mean_absolute_difference_in_changes_between_members_as_percent_of_their_mean_size": null}, "LC-ωPBE-D3(BJ) against ωB97M-V": {"on_each_member's_sign": {"agree": 3, "disagree": 0}, "on_each_pair's_order": {"agree": 1, "disagree": 0, "too_close_to_tell": 2}, "mean_difference": 4.47, "mean_absolute_difference_as_percent_of_the_mean_size": 6.6, "mean_absolute_difference_in_changes_between_members_as_percent_of_their_mean_size": null}, "ωB97M-V in C-PCM against ωB97M-V": {"on_each_member's_sign": {"agree": 3, "disagree": 0}, "on_each_pair's_order": {"agree": 0, "disagree": 0, "too_close_to_tell": 3}, "mean_difference": -4.57, "mean_absolute_difference_as_percent_of_the_mean_size": 6.7, "mean_absolute_difference_in_changes_between_members_as_percent_of_their_mean_size": null}}}, {"quantity": "the path's highest free energy above the separate reactants at 25 °C, in kJ/mol", "methods_and_checks": ["Each cluster is a free molecule, whose name gives the bond that breaks after a dash, or as atoms 1 and 2 of its SMILES, and one step's rate isn't a film's etch rate. The functionals' values are def2-TZVPD single points by PySCF 2.15.1, in SMD water unless another continuum is named, on B3LYP-D4's structures, which a learned potential proposed, and with B3LYP-D4's vibrations. Any CCSD(T) is Psi4 1.11's DLPNO, with MP2's correction to the basis limit and ωB97M-V's solvation. The separate reactants are the cluster alone, and the etchant with its waters, each at 1 mol/L but for water, which is pure. Every method's barrier is along the path whose top is the lowest found by ωB97M-V, though it may start from a minimum beside that path, and every method's highest free energy is on that same path, which needn't be the lowest by the other methods. These calculations missed their check against measurements. ωB97M-V's barriers are 13 kJ/mol (17%) off on average for molecules in water, and order 49 of 53 clearly different pairs rightly, but its differences are about as far off as the measured ones are large. Against films' etch rates it's 27 kJ/mol (30%) off for Si, Ge and their compounds, and 44 (54%) too low for metals' oxides. It orders only 24 of 35 clear pairs of films rightly, and wrongly makes nitride faster than silica in dilute HF, and Ge slower than Si in H₂O₂."], "members": [{"member": "Si(OSiH₃)₂(OH)–OSiH₃", "ωB97M-V": 61.5, "PBE0-D3(BJ)": 63.1, "r²SCAN-D4": 53.6, "LC-ωPBE-D3(BJ)": 69.9, "ωB97M-V in C-PCM": 53.6}, {"member": "Si(OSiH₃)₂F–OSiH₃", "ωB97M-V": 61.4, "PBE0-D3(BJ)": 62.9, "r²SCAN-D4": 55.5, "LC-ωPBE-D3(BJ)": 67.8, "ωB97M-V in C-PCM": 57.2}, {"member": "Si(OSiH₃)₂(CH₃)–OSiH₃", "ωB97M-V": 71.0, "PBE0-D3(BJ)": 73.8, "r²SCAN-D4": 66.1, "LC-ωPBE-D3(BJ)": 78.9, "ωB97M-V in C-PCM": 64.4}], "agreement": {"margin": 4.0, "all methods": {"on_each_member's_sign": {"agree": 3, "disagree": 0}, "on_each_pair's_order": {"agree": 2, "disagree": 0, "too_close_to_tell": 1}}, "PBE0-D3(BJ) against ωB97M-V": {"on_each_member's_sign": {"agree": 3, "disagree": 0}, "on_each_pair's_order": {"agree": 2, "disagree": 0, "too_close_to_tell": 1}, "mean_difference": 1.97, "mean_absolute_difference_as_percent_of_the_mean_size": 3.0, "mean_absolute_difference_in_changes_between_members_as_percent_of_their_mean_size": 13.5}, "r²SCAN-D4 against ωB97M-V": {"on_each_member's_sign": {"agree": 3, "disagree": 0}, "on_each_pair's_order": {"agree": 2, "disagree": 0, "too_close_to_tell": 1}, "mean_difference": -6.23, "mean_absolute_difference_as_percent_of_the_mean_size": 9.6, "mean_absolute_difference_in_changes_between_members_as_percent_of_their_mean_size": 31.2}, "LC-ωPBE-D3(BJ) against ωB97M-V": {"on_each_member's_sign": {"agree": 3, "disagree": 0}, "on_each_pair's_order": {"agree": 2, "disagree": 0, "too_close_to_tell": 1}, "mean_difference": 7.57, "mean_absolute_difference_as_percent_of_the_mean_size": 11.7, "mean_absolute_difference_in_changes_between_members_as_percent_of_their_mean_size": 20.8}, "ωB97M-V in C-PCM against ωB97M-V": {"on_each_member's_sign": {"agree": 3, "disagree": 0}, "on_each_pair's_order": {"agree": 2, "disagree": 0, "too_close_to_tell": 1}, "mean_difference": -6.23, "mean_absolute_difference_as_percent_of_the_mean_size": 9.6, "mean_absolute_difference_in_changes_between_members_as_percent_of_their_mean_size": 38.5}}}]}